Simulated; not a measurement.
{"material": "amorphous Si₇₂Sc₂₈ oxide", "family": "silicate, aluminate and oxynitride glasses", "design": {"Al": 0, "Mg": 0, "Sr": 0, "La": 0, "Y": 0, "Sc": 28, "Ta": 0, "Ti": 0, "nitrogen": 0}, "nominal_atomic_percent": {"Si": 25.18, "Sc": 9.79, "O": 65.03}, "method": "One small cell of this glass, which a learned potential quenched from the melt. r²SCAN in the DFT code relaxed the atoms without spin, in a cell whose volume the potential had set, and HSE06 was run on the result. A gap lies between a cell's highest filled and lowest empty levels at Γ, so tail and defect states count. The formation energy is from the elements' crystals and O₂ and N₂ molecules, with no correction. The quench is many orders of magnitude faster than any real melt's, and the glass has no hydrogen or pores, so a deposited film may be denser or lighter. This composition may crystallise or unmix when it is really melted.", "check_against_measurements": "None of these values has been checked against measurements.", "atoms_in_the_cell": {"O": 52, "Sc": 8, "Si": 20}, "shows_crystalline_order": false, "formation_energy_ev_per_atom": -3.083, "r2scan_gap_ev": 4.43, "hse06_gap_ev": 5.787, "relaxation": {"converged": true, "steps": 8, "energy_change_ev": -0.156, "largest_force_left_ev_per_angstrom": 0.044}, "structure_from_the_learned_potential": {"cubic_cell_side_angstrom": 10.481, "positions_angstrom": {"O": [[3.157, 6.08, 5.086], [0.861, 6.545, 3.819], [5.121, 9.85, 3.481], [9.678, 6.812, 1.594], [8.233, 7.479, 7.261], [2.571, 2.772, 5.305], [1.446, 5.704, 1.402], [2.79, 4.04, 2.942], [0.182, 0.803, 9.13], [1.588, 3.25, 0.508], [5.289, 3.449, 6.83], [5.219, 6.061, 0.778], [9.241, 0.784, 4.961], [2.567, 7.896, 9.871], [5.644, 3.351, 3.359], [2.907, 10.181, 0.468], [0.109, 9.613, 3.582], [8.443, 6.021, 9.568], [2.392, 7.474, 7.305], [4.775, 8.254, 5.461], [2.589, 8.934, 4.43], [6.096, 6.796, 8.819], [8.137, 1.709, 9.252], [1.088, 5.942, 8.961], [6.318, 8.27, 1.734], [2.985, 1.434, 7.655], [7.651, 10.196, 2.929], [1.198, 8.372, 1.595], [3.736, 5.714, 8.997], [8.906, 9.874, 0.037], [1.236, 0.545, 5.765], [7.388, 3.92, 5.237], [0.801, 5.042, 6.426], [3.859, 0.545, 5.307], [8.271, 2.882, 3.05], [3.886, 1.882, 10.055], [5.717, 5.893, 5.88], [3.525, 1.444, 2.23], [8.657, 10.013, 7.902], [7.599, 9.401, 5.54], [7.46, 4.939, 7.535], [9.963, 4.038, 8.681], [5.78, 4.179, 9.505], [10.163, 8.917, 6.026], [9.047, 3.839, 0.74], [5.562, 0.26, 1.072], [0.277, 3.778, 2.768], [3.725, 7.974, 1.74], [6.761, 1.42, 4.683], [5.162, 6.583, 3.41], [2.075, 3.608, 8.33], [9.998, 1.447, 1.729]], "Sc": [[10.054, 5.527, 0.068], [3.948, 2.509, 3.734], [1.737, 4.64, 4.703], [4.147, 3.179, 8.423], [1.644, 7.589, 5.481], [8.041, 3.621, 9.342], [1.743, 1.872, 9.477], [9.713, 10.008, 1.806]], "Si": [[2.498, 6.795, 8.726], [8.639, 8.942, 6.737], [9.503, 2.931, 2.035], [9.09, 0.383, 9.243], [7.781, 0.196, 4.55], [0.821, 4.581, 7.976], [5.12, 7.172, 1.924], [2.611, 8.627, 0.801], [1.639, 4.097, 1.836], [6.386, 4.506, 6.345], [2.617, 1.324, 6.106], [4.034, 0.873, 0.836], [5.241, 5.7, 9.691], [6.159, 9.79, 2.255], [7.586, 6.42, 8.282], [7.018, 2.924, 4.032], [4.667, 6.688, 4.959], [4.061, 9.504, 4.666], [0.642, 6.928, 2.261], [0.043, 10.252, 5.032]]}}, "structure_relaxed_by_dft": {"cubic_cell_side_angstrom": 10.481, "positions_angstrom": {"O": [[3.19, 6.053, 5.133], [0.905, 6.481, 3.837], [5.063, 9.808, 3.475], [9.702, 6.817, 1.634], [8.204, 7.54, 7.263], [2.569, 2.768, 5.322], [1.407, 5.618, 1.379], [2.757, 4.036, 2.972], [0.16, 0.864, 9.083], [1.613, 3.131, 0.525], [5.318, 3.453, 6.851], [5.265, 6.03, 0.782], [9.217, 0.794, 4.915], [2.593, 7.92, 9.897], [5.603, 3.488, 3.508], [2.89, 10.182, 0.55], [0.087, 9.64, 3.511], [8.46, 6.086, 9.557], [2.405, 7.513, 7.332], [4.779, 8.235, 5.468], [2.557, 8.878, 4.486], [6.093, 6.816, 8.834], [8.119, 1.738, 9.256], [1.111, 5.951, 8.98], [6.383, 8.225, 1.789], [2.953, 1.394, 7.643], [7.607, 10.21, 2.92], [1.285, 8.28, 1.655], [3.746, 5.742, 9.013], [8.921, 9.874, 10.45], [1.201, 0.559, 5.724], [7.472, 3.895, 5.306], [0.846, 5.096, 6.445], [3.825, 0.526, 5.289], [8.182, 2.97, 2.992], [3.933, 1.826, 10.024], [5.756, 5.879, 5.877], [3.617, 1.495, 2.207], [8.636, 10.097, 7.844], [7.545, 9.443, 5.524], [7.47, 4.976, 7.565], [10.0, 4.02, 8.655], [5.767, 4.177, 9.486], [10.119, 8.94, 5.974], [9.059, 3.873, 0.7], [5.554, 0.176, 1.05], [0.257, 3.696, 2.745], [3.822, 7.984, 1.737], [6.722, 1.459, 4.638], [5.164, 6.535, 3.421], [2.122, 3.628, 8.307], [9.829, 1.433, 1.686]], "Sc": [[10.034, 5.59, 0.075], [3.956, 2.528, 3.737], [1.765, 4.628, 4.734], [4.187, 3.142, 8.426], [1.627, 7.529, 5.538], [8.087, 3.627, 9.32], [1.745, 1.859, 9.415], [9.584, 10.015, 1.787]], "Si": [[2.512, 6.822, 8.749], [8.609, 9.0, 6.705], [9.445, 2.945, 2.001], [9.084, 0.419, 9.211], [7.746, 0.233, 4.536], [0.855, 4.599, 7.987], [5.18, 7.137, 1.937], [2.652, 8.612, 0.85], [1.619, 4.016, 1.827], [6.429, 4.505, 6.372], [2.589, 1.311, 6.092], [4.059, 0.853, 0.825], [5.25, 5.699, 9.685], [6.125, 9.747, 2.264], [7.58, 6.469, 8.287], [7.002, 2.989, 4.059], [4.693, 6.673, 4.973], [4.032, 9.471, 4.691], [0.682, 6.863, 2.282], [0.022, 10.255, 4.963]]}}, "run_times": ["a learned potential's quench at 7 K/ps in LAMMPS, 4 melts to a run, 4 runs (398 to 403 atoms): 3,692 to 4,913 s each on 4 vCPUs (AMD EPYC).", "a learned potential's quench of 6 small cells in LAMMPS (80 atoms): 195 s on 4 vCPUs (AMD EPYC).", "r²SCAN relaxation, 6 runs (80 atoms): 32 to 164 s each on 16 vCPUs (AMD EPYC, Intel Xeon).", "r²SCAN single point, 6 runs (80 atoms): 6 to 20 s each on 16 vCPUs (Intel Xeon).", "HSE06 single point, 6 runs (80 atoms): 16 to 44 s each on 16 vCPUs (AMD EPYC, Intel Xeon)."]}